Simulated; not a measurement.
{"reaction": "GaF3 + HN(CH3)2 → Ga(N(CH3)2)F2 + HF", "what": "Protolysis in the gas: the N(CH3)2 of HN(CH3)2 takes the place of F on Ga, and that leaves with its H.", "about": "One reaction of two uncharged molecules in the gas. The first is a precursor for atomic layer or chemical vapour deposition, a fragment of one or the product of its earlier exchanges, and the other a co-reactant, etchant, by-product or radical that it may meet. Such reactions run where doses overlap, and are only analogues of those on a surface. The reaction was listed by rule, so the same pair may react faster in another way, and its molecules may never have been made. Each is taken as a monomer, though some, such as BH3 and many of Al's, dimerise. Formulas show which atoms are joined, and no multiple bonds.", "method": {"program": "PySCF 2.15.1, in Gaussian basis sets with density fitting. Elements beyond Kr have scalar-relativistic core potentials, and lighter ones no relativity.", "search": "The learned potential OrbMol-v2 searched each molecule's shapes, conformers and spins. It sought the path from random guesses with the bonds half made, and by drawing the free molecules together, and followed each saddle down on both sides. Isomers of one complex are taken to interconvert freely.", "structures": "The lowest few forms of each molecule and the lowest path's saddles were relaxed in ωB97X-D3(BJ), in def2-TZVP with def2-SVP on C and H. So were that path's intermediates, and the reactants' complex and the deepest one where the potential binds them by over 34 kJ/mol, in one whole spin. That functional also gave the harmonic vibrations (by finite differences), the dipoles, the Mayer bond orders and the Hirshfeld charges, whose free atoms are spherical, spin-restricted Hartree–Fock ones.", "energies": "Single points on those structures in def2-TZVPD, with no counterpoise correction. ωB97M-V is the main method, and each molecule has the spin that is lowest in it. Open shells are unrestricted, and so is a singlet saddle, pair's complex or molecule with a partly filled d shell, where ωB97X-D3(BJ) finds that lower. Those states were tested for stability only in that functional, from which the others start. The d⁰ molecules of Cr, Ru and Os were tested too, unless a doubt says otherwise, but are taken as open shells only where all four functionals prefer that by 8 kJ/mol or more, since exact exchange favours it. Other singlet molecules are restricted and untested. r²SCAN has no exact exchange, and usually puts barriers too low. Spin–orbit coupling is left out, but for the levels of free O, OH and halogen atoms, which are from separate first-order PBE0 runs in our DFT code.", "CCSD(T)": "On restricted Hartree–Fock orbitals with a frozen core, in def2-TZVPP, plus MP2's change on going to def2-QZVPP. It isn't extrapolated to a complete basis. Transition metals' outer s and p shells, and the d shells of Ga to Br and In to I, are correlated in these valence bases with no counterpoise correction, which overbinds their saddles and complexes (by up to 26 kJ/mol, or 39%, in a few tests in MP2).", "thermal_terms": "Ideal gases at 1 bar, of rigid rotors with unscaled harmonic vibrations, each in one conformer. The entropy of modes under about 100 cm⁻¹ is damped by Grimme's formula. All the methods share these terms.", "rates": "Transition-state theory from the free reactants over each saddle, with Eckart's tunnelling. That is in series with their meeting, as hard spheres 5 Å across, and with the products' parting, by detailed balance with such a meeting (or for a single product, with its falling apart at kT/h). They're forward rates, in the limit of high pressure, with any complex in a steady state. An error of 10 kJ/mol changes one eightfold at 300 °C. The shared entropies' error can be tenfold too, and isn't in the spread."}, "known_errors": ["Against measurements on small molecules, ωB97M-V missed three of our five marks. Its reaction enthalpies are off by 7 kJ/mol on average (8%) in 27 cases with no transition metal, which passed, and by 20 (24%) in 14 with one, which missed. Its 16 rates of abstraction are off threefold on average, which passed. Its 12 other rates are off twentyfold, and their changes between like cases by 106%, which missed. The worst are its only two of transition metals: Ti(NMe2)4 with NH3 is ten million times too slow, for no known reason, and Fe(CO)4 with H2, which changes spin, 20,000 times too fast. Its 20 activation energies are off by 7 kJ/mol (42%), which missed. In that order CCSD(T), which lacks that Ti case, is off by 6%, 16%, elevenfold, eightfold and 21%. Four more cases have no calculated rate. Nearly all the rates are of silanes and germanes, and none is of Mo, W, Ru, Rh or Ir, nor of an exchange between centres, a silylation, an addition to an oxo or a transfer of O.", "In 47 random cases with a rate, most of them small, a separate search from other random starts gave one over ten times higher in 1 (2%), by 300,000 times, and over ten times lower in 2.", "DFT refines only the potential's lowest saddle for a stage, unless that fails. "], "molecules": {"GaF3": {"spin": "singlet", "reacting_bonds": ["Ga–F 1.73 Å, order 1.06"], "charges_e": ["Ga +0.83"], "dipole_D": 0.02, "symmetry_number": 6}, "HN(CH3)2": {"spin": "singlet", "reacting_bonds": ["H–N 1.01 Å, order 0.98"], "dipole_D": 1.07, "symmetry_number": 1}, "Ga(N(CH3)2)F2": {"spin": "singlet", "reacting_bonds": ["Ga–N 1.79 Å, order 1.23"], "charges_e": ["Ga +0.70"], "dipole_D": 3.3, "symmetry_number": 2}, "HF": {"spin": "singlet", "reacting_bonds": ["H–F 0.93 Å, order 0.97"], "dipole_D": 1.9, "symmetry_number": 1}}, "reaction_enthalpy_at_298_K_kJ_mol": {"ωB97M-V": 21.1, "PW6B95-D3(BJ)": 21.6, "PBE0-D3(BJ)": 18.3, "r²SCAN-D4": 23.6, "CCSD(T)": 13.2, "range": "10.4 kJ/mol, 53% of their mean size", "signs": "agree"}, "of_which_zero_point_kJ_mol": -7.9, "reaction_entropy_at_298_K_J_mol_K": -16.0, "ωB97M-V_reaction_free_energy_at_1_bar_kJ_mol": {"100 °C": 27.4, "200 °C": 29.3, "300 °C": 31.0, "400 °C": 32.7}, "paths": [{"whole_spin": "singlet", "tries": 64, "path": "The lowest found. A lower one may exist.", "stages": [{"no_barrier": "On the potential the free products can fall together into the reactants' complex with no barrier. ωB97X-D3(BJ) single points at 22 places on that approach, from +1 to -228 kJ/mol over those molecules in their lowest spins, show none over 4 kJ/mol, though one between two of them wouldn't show, and that functional and basis tend to bind more than ωB97M-V does."}], "lowest_complexes_found": [{"what": "the reactants' complex", "enthalpy_over_the_free_reactants_at_298_K_kJ_mol": {"ωB97M-V": -180.0, "PW6B95-D3(BJ)": -173.5, "PBE0-D3(BJ)": -177.5, "r²SCAN-D4": -184.1, "range": "10.6 kJ/mol, 6% of their mean size", "signs": "agree"}, "entropy_at_298_K_J_mol_K": -158.6, "parting": ["Ga–F 1.77 Å, order 0.96", "H–N 1.02 Å, order 0.95"], "forming": ["Ga–N 2.03 Å, order 0.57", "H–F 3.05 Å, order 0.00"], "charge_on_the_first_reactants_atoms_e": -0.39}]}], "rates": {"no_saddle": "The methods enter only by the reaction's free energy, so their agreement says nothing of the rate's error.", "°C": [100, 200, 300, 400], "log10_rate_constant_cm3_per_molecule_and_s": {"ωB97M-V": [-13.1, -12.5, -12.0, -11.7], "PW6B95-D3(BJ)": [-13.2, -12.5, -12.1, -11.7], "PBE0-D3(BJ)": [-12.7, -12.2, -11.8, -11.5], "r²SCAN-D4": [-13.5, -12.7, -12.2, -11.9], "CCSD(T)": [-12.0, -11.6, -11.3, -11.1], "range": [1.5, 1.1, 0.9, 0.8]}, "ωB97M-V_log10_chance_per_collision": [-3.7, -3.1, -2.7, -2.4], "ωB97M-V_limited_at_300_°C_by": "the products' parting, so this is only a ceiling, and the need to line up can make the real rate far lower"}, "doubts": ["Some of these results are doubtful; see the notes after them."], "notes_on_the_results": {"doubts": ["At 100 °C and 1 bar a complex's free energy in ωB97M-V is 120 kJ/mol under both the free reactants' and the products'. So once collisions have cooled it the pair can be held there, and the products may come far more slowly than this rate, which counts only free reactants."]}, "run_times": ["search over shapes, conformers and spins, with the learned potential OrbMol-v2, 4 runs (2 to 12 atoms): 12 to 31 s each on 4 vCPUs (AMD EPYC, Intel Xeon).", "ωB97X-D3(BJ) relaxations and vibrations, and single points in four functionals, in PySCF, 3 runs (2 to 10 atoms): 10 to 95 s each on 4 vCPUs (AMD EPYC, Intel Xeon).", "ωB97X-D3(BJ) relaxations and vibrations, and single points in four functionals, in PySCF (12 atoms): 359 s on 8 vCPUs (AMD EPYC).", "search for a reaction's path, with the learned potential OrbMol-v2 (14 atoms): 361 s on 16 vCPUs (AMD EPYC).", "ωB97X-D3(BJ) single points along a path, in PySCF (14 atoms): 217 s on 8 vCPUs (AMD EPYC).", "ωB97X-D3(BJ) relaxation of a complex, its vibrations, and single points in four functionals, in PySCF (14 atoms): 586 s on 8 vCPUs (AMD EPYC).", "CCSD(T) in a triple-zeta basis, and MP2 in that and a quadruple-zeta one, in PySCF, 3 runs (2 to 10 atoms): 4 to 91 s each on 4 vCPUs (AMD EPYC, Intel Xeon).", "CCSD(T) in a triple-zeta basis, and MP2 in that and a quadruple-zeta one, in PySCF (12 atoms): 639 s on 16 vCPUs (AMD EPYC)."]}